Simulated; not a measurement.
{"formula": "CaHf(PO4)2", "space_group": "Pnma", "property": "Bader charges", "method": {"name": "r²SCAN, with Bader's analysis of the density", "program": "our DFT code", "known_error": "In our tests on over 100 crystals, our DFT code's and VASP's mean charges of an element differed by 0.01 e in the median, and by about 0.3 e at most, in perchlorates, where our DFT code's match a calculation with all the electrons."}, "notes": ["A Bader charge is not an oxidation state: in a salt it's usually smaller, and in an alloy it also counts how the atoms share the space.", "Our own script averages the atoms' charges, and gives any maximum of the density on a bond between two like atoms of a non-metal or metalloid to those atoms.", "The values leave out spin–orbit coupling.", "The remaining notes are on the crystal's structure and ground state.", "The gap in r²SCAN is typically 20 to 30% too narrow, by our tests."], "structure": {"cell": {"a": 6.218, "b": 6.709, "c": 14.532}, "sites": [["Ca", "4c", 0.0549, 0.25, 0.1482], ["Hf", "4c", 0.1762, 0.25, 0.6092], ["P", "4c", 0.0443, 0.25, 0.3843], ["P", "4c", 0.1324, 0.25, 0.8527], ["O", "4c", 0.1716, 0.25, 0.749], ["O", "4c", 0.1846, 0.25, 0.2982], ["O", "4c", 0.2002, 0.25, 0.4676], ["O", "4c", 0.3436, 0.25, 0.9042], ["O", "8d", 0.0167, 0.5769, 0.119], ["O", "8d", 0.108, 0.5683, 0.6126]], "relaxed_in": "r²SCAN", "starting_structure": "a guess, made by putting other elements into another crystal's structure, and relaxing or resizing it with learned potentials"}, "values": {"mean_charges_e": {"Ca": 1.67, "Hf": 2.85, "P": 3.9, "O": -1.54}, "mean_basin_volumes_Å3": {"Ca": 12.4, "Hf": 9.8, "P": 2.7, "O": 15.5}}, "ground_state": {"method": "r²SCAN", "program": "our DFT code", "energy_above_hull_meV_per_atom": 0, "magnetic_order": "none"}, "run_times": {"this_property": ["Our DFT code, r²SCAN single point with Bader charges (48 atoms, 64 k-points): 57 s on 16 vCPUs (Intel Xeon)."]}}